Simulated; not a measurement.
{"material": "Fm-3m NbC(100) on P4₂/nmc Zn₃P₂(001)", "family": "metals on semiconductors and insulators", "design": {"substrate": "Zn3P2", "film": "NbC", "fit": 1}, "method": "One abrupt interface between two stoichiometric slabs in vacuum, at 0 K, with the film strained to the substrate. Indices are on the axes of each space group's standard setting. Each crystal was relaxed beforehand in r²SCAN+rVV10 in VASP. The learned potential PET-MAD ranked its faces and endings, and with D3 chose the arrangement, and but for magnetic metals and some other magnets set the film's thinning and inner displacements and each slab's far face, which DFT holds as they are. r²SCAN+rVV10 in our DFT code (PAW, 480 eV, dipole correction) relaxed up to 6 Å on each side of the interface, and the same atoms of each slab alone, for up to three pairs of endings. The values are those of the pair with the highest work of separation less the cost of its two cuts, which is the potential's less what the bare slabs gain in DFT. Band edges are those of the unstrained bulk crystals in HSE06, plus any spin–orbit shift from r²SCAN in VASP, lined up by the atoms' potentials in each slab's middle, and followed to the interface along any field there.", "check_against_measurements": {"summary": "The barriers were compared with published measurements on 249 pairs, whatever face was measured and with a pair's two barriers related by its measured gap, and were 0.45 eV off for electrons and 0.53 for holes (root mean square), with the largest misses on wide gaps. Their differences between two substrates under one metal beat predicting none, though for electrons only narrowly without the gaps of over 5 eV, but those between two metals on one substrate didn't: they were 0.44 eV off against 0.38, though 70% of those measured at 0.2 eV or more had the right sign. The works were compared with those of 62 pairs, mostly from liquid drops on ceramics or glass and then raised by 28% (the median by which the solid metals' calculated surface energies exceed their liquids' measured surface tensions), and were 0.76 J/m² too high on average, most of all on nitrides, SiC and diamond, and their differences were worse than predicting none (1.04 against 0.54 J/m²). The dipole is unchecked. Where two metals' barriers were calculated to differ by 0.65 eV or more, the measured difference was typically a third of that, so a ranking of metals is the calculation's, and may not hold in real contacts. The 25 electron barriers that were calculated at 0.6 eV or less, with 1.5 eV or more for holes, were 0.5 eV too low on average. About a fifth of the library was added after this comparison: most of its magnets, ordered alloys and semimetals, every crystal of over 24 atoms, and those with Pr, Nd or a noble gas. Eleven electron barriers with those metals, seven of them Cr's, were then 0.77 eV off, or 0.43 without Cr on BN, which was 2.2 eV too low. Three more were stopped unfinished.", "properties": {"electron barrier": {"bar": "missed, with an error in a change of substrate of 0.63 eV, against a bar of 0.40 and 1.31 for predicting no change", "least_change_taken_as_resolved": "0.65 eV"}, "hole barrier": {"bar": "missed, with an error in a change of substrate of 0.80 eV, against a bar of 0.40 and 1.71 for predicting no change", "least_change_taken_as_resolved": "0.8 eV"}}, "failed": {"a barrier's change between two metals on one substrate": "an error of 0.44 eV, against a bar of 0.40 and 0.38 for predicting no change", "work of separation": "an error in a change of 1.04 J/m², against a bar of 0.45 and 0.54 for predicting no change"}}, "warnings": ["Only those faces of Zn₃P₂ that have small cells were tried, so it may have one of lower energy.", "Nothing tests how far the two crystals would react in time, or whether this interface could be grown. Other faces, endings or oxygen contents can give very different values."], "caution": "Some of these results are doubtful; see the notes after them.", "substrate": {"formula": "Zn3P2", "space_group": "P4_2/nmc", "lattice_lengths_A": [7.996, 7.996, 11.306], "face": "(001)", "cells_in_the_ending": 1, "outer_planes_before_relaxing": "Zn₂, P₂ at 1.2 Å, Zn₄ at 2.7 Å (the cut goes through a plane of P₄, and leaves it partly filled, with P₂)", "on_the_relaxed_bare_face": "each element's outermost atom lies at a depth of 0.0 Å for Zn and 0.6 Å for P", "hse06_gap_eV": 1.17, "r2scan_rvv10_gap_without_spin_orbit_coupling_eV": 0.67, "spin_orbit_coupling_included": true, "bare_ionisation_energy_eV": 3.24, "bare_electron_affinity_eV": 2.07}, "film": {"formula": "NbC", "space_group": "Fm-3m", "lattice_lengths_A": [4.475, 4.475, 4.475], "face": "(100)", "cells_in_the_ending": 1, "outer_planes_before_relaxing": "NbC, NbC at 2.2 Å", "on_the_relaxed_bare_face": "each element's outermost atom lies at a depth of 0.0 Å for C and 0.2 Å for Nb", "note": "The lattice lengths are the unstrained crystal's, and the bare levels the strained film's.", "bare_work_function_eV": 3.61}, "fit": "13 cells of NbC(100) on 2 of Zn₃P₂(001), with [05-1] along [110], in 127.9 Å² and 316 atoms; the film is strained by −0.9% and −0.9% in the plane and +0.4% along its normal", "values": {"electron_barrier_eV": 1.07, "hole_barrier_eV": 0.11, "work_of_separation_J_per_m2": 0.72, "shortest_distance_across_A": 2.09, "interface_dipole_eV": 0.48}, "standard_errors": {"electron_barrier_eV": 0.2, "hole_barrier_eV": 0.2, "interface_dipole_eV": 0.2}, "definitions": {"electron_barrier_eV": "The substrate's conduction edge less the Fermi level.", "hole_barrier_eV": "The Fermi level less the substrate's valence edge.", "work_of_separation_J_per_m2": "The energy to part the interface into two relaxed slabs, with the film still strained.", "shortest_distance_across_A": "The shortest distance between an atom of the substrate and one of the film.", "interface_dipole_eV": "How far joining raises the film's levels against the substrate's, from where a common vacuum level puts them.", "standard_errors": "Rough allowances for tied endings, a field in a slab, charge in r²SCAN's bands or a semimetal's gap on the k-mesh. They aren't statistical, and leave out the method's own error."}, "search": ["the learned potential PET-MAD, with D3's dispersion, relaxed 32 placings of 2 pairs of endings, and has a work of separation of 0.83 J/m² for this one", "Zn₃P₂ ends, before relaxing and in one cell of its face, in Zn₂, P₂ at 1.2 Å, Zn₄ at 2.7 Å (the cut goes through a plane of P₄, and leaves it partly filled, with P₂)", "NbC ends, before relaxing and in one cell of its face, in NbC, NbC at 2.2 Å"], "other_endings": ["in the same DFT with Zn₃P₂ ending in P₂, Zn₂ at 1.2 Å, Zn₄ at 1.6 Å, P₄ at 2.9 Å (the cut goes through a plane of P₄, and leaves it partly filled, with P₂), which ranks 0.17 J/m² behind: electron barrier 1.03 eV, hole barrier 0.14 eV, dipole −0.90 eV and work of separation 0.52 J/m², with a bare ionisation energy of 4.65 eV for Zn₃P₂ and Nb–P nearest across (its joined cell's furthest atom, of Zn, moved 0.96 Å; less sure, for charge in r²SCAN's own bands and a rearranged bare slab)"], "bonding": "shortest distance across 2.09 Å (C–Zn, the film's atom first); contacts within 1.17 times their covalent radii and 0.7 Å of both atoms' shortest: C–Zn 3.1 per nm² at 2.09–2.26 Å, Nb–Zn 3.1 per nm² at 2.87–2.93 Å, Nb–P 0.8 per nm² at 3.01 Å", "structure": {"cell_A": [[7.996, 7.996, 0.0], [-7.996, 7.996, 0.0], [0.0, 0.0, 51.2]], "symbols": "Zn Zn P P Zn Zn Zn Zn P P P P Zn Zn Zn Zn Zn Zn P P P P Zn Zn Zn Zn Zn Zn P P P P Zn Zn Zn Zn Zn Zn P P P P Zn Zn Zn Zn Zn Zn P P P P Zn Zn Zn Zn Zn Zn P P P P Zn Zn Zn Zn Zn Zn P P P P Zn Zn Zn Zn P P Zn Zn Zn Zn P P Zn Zn Zn Zn P P P P Zn Zn Zn Zn Zn Zn P P P P Zn Zn Zn Zn Zn Zn P P P P Zn Zn Zn Zn Zn Zn P P P P Zn Zn Zn Zn Zn Zn P P P P Zn Zn Zn Zn Zn Zn P P P P Zn Zn Zn Zn Zn Zn P P P P Zn Zn Zn Zn P P Zn Zn Nb C Nb C Nb C Nb C Nb C Nb C Nb C Nb C Nb C Nb C Nb C Nb C Nb C Nb C Nb C Nb C Nb C Nb C Nb C Nb C Nb C Nb C Nb C Nb C Nb C Nb C Nb C Nb C Nb C Nb C Nb C Nb C Nb C Nb C Nb C Nb C Nb C Nb C Nb C Nb C Nb C Nb C Nb C Nb C Nb C Nb C Nb C Nb C Nb C Nb C Nb C Nb C Nb C Nb C Nb C Nb C Nb C Nb C Nb C Nb C Nb C Nb C Nb C Nb C Nb C Nb C Nb C Nb C Nb C Nb C Nb C Nb C Nb C Nb C Nb C Nb C Nb C Nb C", "substrate_atoms": 160, "positions_from_the_learned_potential_A": [[3.96, 5.95, 6.79], [-4.04, 10.05, 6.79], [-3.98, 8.0, 7.43], [3.98, 4.0, 7.7], [-5.61, 8.01, 9.12], [-2.36, 7.99, 9.13], [-2.37, 11.99, 9.42], [2.35, 4.0, 9.43], [-1.95, 9.93, 10.31], [-6.04, 9.93, 10.31], [1.97, 6.07, 10.3], [6.05, 6.06, 10.3], [4.01, 5.79, 11.54], [-4.0, 10.2, 11.55], [-0.0, 2.27, 11.58], [0.01, 5.72, 11.56], [-1.97, 7.98, 12.01], [-6.02, 7.98, 12.02], [-4.0, 8.0, 13.08], [4.0, 4.0, 13.1], [0.0, 0.0, 13.17], [0.0, 4.0, 13.19], [-2.02, 11.99, 14.31], [2.02, 4.0, 14.31], [-4.0, 9.74, 14.66], [4.0, 6.26, 14.66], [-0.0, 6.26, 14.76], [0.0, 1.74, 14.76], [-2.03, 10.03, 15.96], [2.03, 2.03, 15.96], [2.03, 5.97, 15.96], [5.97, 5.97, 15.96], [-1.74, 8.0, 17.17], [-6.26, 8.0, 17.17], [1.74, 4.0, 17.27], [-1.74, 11.99, 17.27], [4.0, 5.97, 17.62], [-4.0, 10.02, 17.62], [-4.0, 8.0, 18.74], [0.0, 0.0, 18.75], [4.0, 4.0, 18.83], [0.0, 4.0, 18.84], [0.0, 6.02, 19.96], [-0.0, 1.97, 19.96], [-5.74, 8.0, 20.31], [-2.26, 8.0, 20.31], [-2.26, 11.99, 20.41], [2.26, 4.0, 20.41], [-1.97, 9.96, 21.62], [1.97, 1.97, 21.62], [1.97, 6.03, 21.62], [6.03, 6.03, 21.62], [4.0, 5.74, 22.82], [-4.0, 10.26, 22.82], [-0.0, 2.26, 22.92], [0.0, 5.74, 22.92], [-1.97, 8.0, 23.27], [-6.02, 8.0, 23.27], [-4.0, 8.0, 24.39], [-3.99, 11.99, 24.36], [-0.0, 0.01, 24.46], [-0.0, 4.0, 24.44], [-2.03, 12.0, 25.57], [2.04, 4.0, 25.55], [-3.97, 9.69, 26.03], [4.0, 6.3, 26.05], [0.01, 6.19, 26.04], [-0.0, 1.8, 26.04], [-2.02, 10.04, 27.26], [-5.94, 10.05, 27.21], [2.04, 5.9, 27.26], [-2.03, 13.93, 27.27], [-1.59, 7.96, 28.18], [-6.41, 8.03, 28.18], [1.61, 3.94, 28.45], [-1.55, 11.96, 28.44], [0.04, 0.1, 29.89], [-0.0, 3.98, 30.1], [0.59, 5.99, 30.97], [-0.62, 1.99, 30.97], [-4.04, 5.95, 6.79], [3.96, 10.05, 6.79], [4.02, 8.0, 7.43], [3.98, 12.0, 7.7], [2.39, 8.01, 9.12], [5.63, 7.99, 9.13], [-2.37, 3.99, 9.42], [2.35, 11.99, 9.43], [6.04, 9.93, 10.31], [1.95, 9.93, 10.31], [-6.03, 6.07, 10.3], [-1.95, 6.06, 10.3], [-3.99, 5.79, 11.54], [4.0, 10.2, 11.55], [-0.0, 10.26, 11.58], [0.01, 13.71, 11.56], [6.02, 7.98, 12.01], [1.97, 7.98, 12.02], [4.0, 8.0, 13.08], [4.0, 11.99, 13.1], [0.0, 8.0, 13.17], [0.0, 11.99, 13.19], [-2.02, 4.0, 14.31], [2.02, 11.99, 14.31], [4.0, 9.74, 14.66], [-4.0, 6.26, 14.66], [0.0, 14.25, 14.76], [-0.0, 9.73, 14.76], [-2.03, 2.03, 15.96], [2.03, 10.03, 15.96], [2.03, 13.96, 15.96], [-2.03, 5.97, 15.96], [6.26, 8.0, 17.17], [1.74, 8.0, 17.17], [1.74, 11.99, 17.27], [-1.74, 4.0, 17.27], [-4.0, 5.97, 17.62], [4.0, 10.02, 17.62], [4.0, 8.0, 18.74], [0.0, 8.0, 18.75], [4.0, 11.99, 18.83], [0.0, 11.99, 18.84], [-0.0, 14.02, 19.96], [0.0, 9.97, 19.96], [2.26, 8.0, 20.31], [5.74, 8.0, 20.31], [-2.26, 4.0, 20.41], [2.26, 11.99, 20.41], [6.03, 9.96, 21.62], [1.97, 9.96, 21.62], [-6.03, 6.03, 21.62], [-1.97, 6.03, 21.62], [-4.0, 5.74, 22.82], [4.0, 10.26, 22.82], [0.0, 10.25, 22.92], [-0.0, 13.73, 22.92], [6.02, 8.0, 23.27], [1.97, 8.0, 23.27], [4.0, 8.0, 24.39], [3.99, 11.99, 24.36], [0.0, 7.98, 24.47], [-0.0, 11.99, 24.45], [-2.03, 3.98, 25.55], [2.03, 11.96, 25.57], [4.0, 9.68, 26.06], [-4.02, 6.28, 26.01], [-0.0, 14.21, 26.04], [0.01, 9.77, 26.04], [-2.03, 2.09, 27.26], [2.03, 10.05, 27.28], [2.03, 13.95, 27.25], [-2.05, 5.93, 27.2], [6.44, 8.02, 28.18], [1.56, 7.97, 28.18], [1.56, 12.03, 28.44], [-1.61, 4.06, 28.45], [-0.04, 7.89, 29.88], [0.01, 11.99, 30.13], [-0.33, 14.15, 30.97], [0.31, 9.83, 30.96], [0.61, 8.91, 44.19], [2.46, 7.68, 44.41], [2.46, 7.68, 42.06], [0.61, 8.91, 42.12], [0.61, 8.91, 39.86], [2.46, 7.68, 39.86], [2.45, 7.68, 37.53], [0.6, 8.9, 37.63], [0.61, 8.92, 35.39], [2.44, 7.68, 35.31], [2.47, 7.7, 33.24], [0.6, 8.97, 32.98], [3.07, 12.6, 44.19], [-3.08, 3.37, 44.41], [-3.08, 3.37, 42.06], [3.07, 12.6, 42.12], [3.07, 12.6, 39.86], [-3.08, 3.37, 39.86], [-3.07, 3.37, 37.53], [3.07, 12.59, 37.65], [3.09, 12.6, 35.44], [-3.06, 3.36, 35.32], [-3.09, 3.39, 33.25], [3.08, 12.59, 33.05], [-0.0, 11.99, 44.19], [1.84, 10.75, 44.41], [1.84, 10.75, 42.06], [-0.0, 11.98, 42.12], [-0.0, 11.98, 39.86], [1.84, 10.75, 39.86], [1.84, 10.74, 37.56], [-0.01, 11.98, 37.67], [-0.01, 11.98, 35.46], [1.85, 10.75, 35.37], [1.86, 10.78, 33.31], [-0.01, 11.98, 33.2], [-2.46, 8.3, 44.19], [-0.62, 7.06, 44.41], [-0.62, 7.06, 42.06], [-2.46, 8.29, 42.12], [-2.47, 8.29, 39.86], [-0.62, 7.06, 39.86], [-0.62, 7.06, 37.54], [-2.47, 8.29, 37.64], [-2.48, 8.29, 35.42], [-0.63, 7.08, 35.32], [-0.69, 7.14, 33.23], [-2.48, 8.31, 33.06], [-5.54, 7.68, 44.19], [-3.69, 6.45, 44.41], [-3.69, 6.45, 42.06], [-5.54, 7.68, 42.12], [-5.54, 7.68, 39.86], [-3.7, 6.45, 39.86], [-3.69, 6.44, 37.55], [-5.54, 7.67, 37.64], [-5.54, 7.68, 35.42], [-3.69, 6.44, 35.34], [-3.7, 6.45, 33.28], [-5.53, 7.66, 33.05], [-0.62, 15.06, 44.19], [1.23, 13.83, 44.41], [1.23, 13.83, 42.06], [-0.62, 15.06, 42.12], [-0.62, 15.06, 39.86], [1.23, 13.83, 39.86], [1.23, 13.83, 37.57], [-0.62, 15.06, 37.63], [-0.62, 15.05, 35.39], [1.23, 13.82, 35.39], [1.27, 13.78, 33.33], [-0.61, 14.99, 32.98], [4.3, 6.45, 44.19], [-1.85, 13.21, 44.41], [-1.85, 13.21, 42.06], [4.3, 6.45, 42.12], [4.3, 6.45, 39.86], [-1.85, 13.21, 39.86], [-1.87, 13.22, 37.56], [4.29, 6.45, 37.63], [4.28, 6.46, 35.4], [-1.87, 13.21, 35.37], [-1.88, 13.19, 33.31], [4.29, 6.45, 33.04], [-3.08, 11.37, 44.19], [-1.23, 10.14, 44.41], [-1.23, 10.14, 42.06], [-3.08, 11.37, 42.12], [-3.08, 11.37, 39.86], [-1.24, 10.14, 39.86], [-1.24, 10.13, 37.57], [-3.09, 11.37, 37.65], [-3.11, 11.37, 35.44], [-1.25, 10.14, 35.39], [-1.28, 10.19, 33.34], [-3.09, 11.37, 33.06], [1.84, 2.76, 44.19], [-4.31, 9.52, 44.41], [-4.31, 9.52, 42.06], [1.84, 2.76, 42.12], [1.84, 2.76, 39.86], [-4.31, 9.52, 39.86], [-4.33, 9.52, 37.55], [1.84, 2.76, 37.62], [1.79, 2.76, 35.36], [-4.33, 9.53, 35.34], [-4.31, 9.52, 33.28], [1.85, 2.73, 33.01], [-1.23, 2.15, 44.19], [0.61, 0.91, 44.41], [0.61, 0.91, 42.06], [-1.23, 2.14, 42.12], [-1.24, 2.14, 39.86], [0.61, 0.91, 39.86], [0.6, 0.92, 37.53], [-1.23, 2.14, 37.6], [-1.2, 2.14, 35.34], [0.61, 0.89, 35.32], [0.67, 0.84, 33.23], [-1.25, 2.11, 32.94], [3.69, 9.53, 44.19], [5.54, 8.29, 44.41], [5.53, 8.29, 42.06], [3.69, 9.52, 42.12], [3.69, 9.52, 39.86], [5.53, 8.29, 39.86], [5.53, 8.3, 37.53], [3.69, 9.52, 37.63], [3.7, 9.51, 35.4], [5.54, 8.29, 35.31], [5.51, 8.27, 33.24], [3.69, 9.52, 33.04], [1.23, 5.84, 44.19], [3.07, 4.6, 44.41], [3.07, 4.6, 42.06], [1.23, 5.83, 42.12], [1.23, 5.83, 39.86], [3.07, 4.6, 39.86], [3.05, 4.61, 37.54], [1.22, 5.83, 37.6], [1.19, 5.83, 35.33], [3.05, 4.61, 35.32], [3.08, 4.59, 33.25], [1.24, 5.86, 32.94], [-1.85, 5.22, 44.19], [-0.0, 3.99, 44.41], [-0.0, 3.99, 42.06], [-1.85, 5.22, 42.12], [-1.85, 5.22, 39.86], [-0.0, 3.99, 39.86], [-0.01, 3.99, 37.52], [-1.85, 5.21, 37.62], [-1.81, 5.21, 35.36], [-0.01, 3.99, 35.27], [-0.0, 3.99, 33.12], [-1.86, 5.24, 33.01]], "relaxed_positions_A": [[3.96, 5.95, 6.79], [-4.04, 10.05, 6.79], [-3.98, 8.0, 7.43], [3.98, 4.0, 7.7], [-5.61, 8.01, 9.12], [-2.36, 7.99, 9.13], [-2.37, 11.99, 9.42], [2.35, 4.0, 9.43], [-1.95, 9.93, 10.31], [-6.04, 9.93, 10.31], [1.97, 6.07, 10.3], [6.05, 6.06, 10.3], [4.01, 5.79, 11.54], [-4.0, 10.2, 11.55], [-0.0, 2.27, 11.58], [0.01, 5.72, 11.56], [-1.97, 7.98, 12.01], [-6.02, 7.98, 12.02], [-4.0, 8.0, 13.08], [4.0, 4.0, 13.1], [0.0, 0.0, 13.17], [0.0, 4.0, 13.19], [-2.02, 11.99, 14.31], [2.02, 4.0, 14.31], [-4.0, 9.74, 14.66], [4.0, 6.26, 14.66], [0.0, 6.26, 14.76], [0.0, 1.74, 14.76], [-2.03, 10.03, 15.96], [2.03, 2.03, 15.96], [2.03, 5.97, 15.96], [5.97, 5.97, 15.96], [-1.74, 8.0, 17.17], [-6.26, 8.0, 17.17], [1.74, 4.0, 17.27], [-1.74, 11.99, 17.27], [4.0, 5.97, 17.62], [-4.0, 10.02, 17.62], [-4.0, 8.0, 18.74], [0.0, 0.0, 18.75], [4.0, 4.0, 18.83], [0.0, 4.0, 18.84], [0.0, 6.02, 19.96], [0.0, 1.97, 19.96], [-5.74, 8.0, 20.31], [-2.26, 8.0, 20.31], [-2.26, 11.99, 20.41], [2.26, 4.0, 20.41], [-1.97, 9.96, 21.62], [1.97, 1.97, 21.62], [1.97, 6.03, 21.62], [6.03, 6.03, 21.62], [4.0, 5.74, 22.82], [-4.0, 10.26, 22.82], [0.0, 2.26, 22.92], [0.0, 5.74, 22.92], [-1.97, 8.0, 23.27], [-6.02, 8.0, 23.27], [-4.0, 8.0, 24.39], [-3.99, 11.99, 24.37], [-0.0, 0.01, 24.49], [-0.0, 4.0, 24.45], [-2.02, 12.0, 25.57], [2.03, 4.0, 25.55], [-3.96, 9.7, 26.01], [4.01, 6.29, 26.04], [0.01, 6.19, 26.05], [-0.01, 1.81, 26.06], [-2.02, 10.03, 27.28], [-5.93, 10.04, 27.22], [2.06, 5.9, 27.27], [-2.04, 13.94, 27.3], [-1.57, 7.95, 28.2], [-6.43, 8.04, 28.21], [1.65, 3.93, 28.46], [-1.56, 11.97, 28.44], [0.01, 0.13, 29.93], [-0.0, 3.99, 30.09], [0.62, 5.96, 30.98], [-0.63, 2.03, 30.98], [-4.04, 5.95, 6.79], [3.96, 10.05, 6.79], [4.02, 8.0, 7.43], [3.98, 12.0, 7.7], [2.39, 8.01, 9.12], [5.63, 7.99, 9.13], [-2.37, 3.99, 9.42], [2.35, 11.99, 9.43], [6.04, 9.93, 10.31], [1.95, 9.93, 10.31], [-6.03, 6.07, 10.3], [-1.95, 6.06, 10.3], [-3.99, 5.79, 11.54], [4.0, 10.2, 11.55], [-0.0, 10.26, 11.58], [0.01, 13.71, 11.56], [6.02, 7.98, 12.01], [1.97, 7.98, 12.02], [4.0, 8.0, 13.08], [4.0, 11.99, 13.1], [0.0, 8.0, 13.17], [0.0, 11.99, 13.19], [-2.02, 4.0, 14.31], [2.02, 11.99, 14.31], [4.0, 9.74, 14.66], [-4.0, 6.26, 14.66], [0.0, 14.25, 14.76], [0.0, 9.73, 14.76], [-2.03, 2.03, 15.96], [2.03, 10.03, 15.96], [2.03, 13.96, 15.96], [-2.03, 5.97, 15.96], [6.26, 8.0, 17.17], [1.74, 8.0, 17.17], [1.74, 11.99, 17.27], [-1.74, 4.0, 17.27], [-4.0, 5.97, 17.62], [4.0, 10.02, 17.62], [4.0, 8.0, 18.74], [0.0, 8.0, 18.75], [4.0, 11.99, 18.83], [0.0, 11.99, 18.84], [0.0, 14.02, 19.96], [0.0, 9.97, 19.96], [2.26, 8.0, 20.31], [5.74, 8.0, 20.31], [-2.26, 4.0, 20.41], [2.26, 11.99, 20.41], [6.03, 9.96, 21.62], [1.97, 9.96, 21.62], [-6.03, 6.03, 21.62], [-1.97, 6.03, 21.62], [-4.0, 5.74, 22.82], [4.0, 10.26, 22.82], [0.0, 10.25, 22.92], [0.0, 13.73, 22.92], [6.02, 8.0, 23.27], [1.97, 8.0, 23.27], [4.0, 8.0, 24.39], [3.99, 11.99, 24.37], [0.0, 7.99, 24.49], [-0.0, 11.99, 24.46], [-2.03, 3.99, 25.55], [2.02, 11.98, 25.57], [3.99, 9.69, 26.04], [-4.03, 6.28, 26.01], [-0.01, 14.22, 26.07], [0.01, 9.77, 26.07], [-2.06, 2.09, 27.27], [2.04, 10.05, 27.3], [2.03, 13.96, 27.28], [-2.07, 5.94, 27.21], [6.42, 8.03, 28.18], [1.57, 7.96, 28.18], [1.56, 12.02, 28.44], [-1.65, 4.06, 28.46], [-0.01, 7.86, 29.93], [0.0, 11.99, 30.18], [-0.35, 14.16, 30.93], [0.34, 9.82, 30.93], [0.61, 8.91, 44.14], [2.45, 7.68, 44.37], [2.45, 7.68, 42.02], [0.61, 8.91, 42.07], [0.6, 8.91, 39.82], [2.45, 7.68, 39.82], [2.45, 7.68, 37.53], [0.6, 8.91, 37.59], [0.6, 8.91, 35.36], [2.45, 7.68, 35.29], [2.47, 7.7, 33.21], [0.6, 8.97, 33.01], [3.07, 12.6, 44.14], [-3.08, 3.38, 44.37], [-3.08, 3.37, 42.02], [3.07, 12.6, 42.07], [3.07, 12.6, 39.82], [-3.09, 3.37, 39.82], [-3.09, 3.37, 37.54], [3.07, 12.6, 37.61], [3.09, 12.6, 35.39], [-3.07, 3.37, 35.29], [-3.11, 3.39, 33.21], [3.07, 12.6, 33.05], [-0.01, 11.99, 44.14], [1.84, 10.76, 44.37], [1.84, 10.76, 42.02], [-0.01, 11.98, 42.07], [-0.01, 11.98, 39.82], [1.83, 10.75, 39.82], [1.84, 10.76, 37.57], [-0.01, 11.98, 37.62], [-0.01, 11.99, 35.41], [1.84, 10.75, 35.33], [1.85, 10.77, 33.25], [-0.01, 11.98, 33.22], [-2.47, 8.3, 44.14], [-0.62, 7.07, 44.37], [-0.62, 7.06, 42.02], [-2.47, 8.29, 42.07], [-2.47, 8.29, 39.82], [-0.63, 7.06, 39.82], [-0.63, 7.07, 37.54], [-2.47, 8.29, 37.6], [-2.46, 8.29, 35.38], [-0.63, 7.07, 35.31], [-0.68, 7.14, 33.2], [-2.49, 8.31, 33.06], [-5.54, 7.68, 44.14], [-3.7, 6.45, 44.37], [-3.7, 6.45, 42.02], [-5.54, 7.68, 42.07], [-5.55, 7.68, 39.82], [-3.7, 6.45, 39.82], [-3.7, 6.44, 37.55], [-5.54, 7.68, 37.6], [-5.56, 7.68, 35.38], [-3.69, 6.45, 35.31], [-3.7, 6.45, 33.23], [-5.53, 7.66, 33.06], [-0.62, 15.06, 44.14], [1.22, 13.83, 44.37], [1.22, 13.83, 42.02], [-0.62, 15.06, 42.07], [-0.63, 15.06, 39.82], [1.22, 13.83, 39.82], [1.22, 13.82, 37.56], [-0.62, 15.06, 37.59], [-0.62, 15.06, 35.36], [1.23, 13.82, 35.34], [1.26, 13.77, 33.27], [-0.62, 15.0, 33.01], [4.3, 6.45, 44.14], [-1.85, 13.22, 44.37], [-1.85, 13.22, 42.02], [4.3, 6.45, 42.07], [4.3, 6.45, 39.82], [-1.86, 13.21, 39.82], [-1.86, 13.21, 37.57], [4.29, 6.45, 37.6], [4.29, 6.45, 35.36], [-1.86, 13.22, 35.33], [-1.87, 13.2, 33.25], [4.29, 6.45, 33.05], [-3.08, 11.37, 44.14], [-1.24, 10.14, 44.37], [-1.24, 10.14, 42.02], [-3.08, 11.37, 42.07], [-3.09, 11.37, 39.82], [-1.24, 10.14, 39.82], [-1.24, 10.14, 37.56], [-3.09, 11.37, 37.61], [-3.11, 11.37, 35.39], [-1.25, 10.15, 35.34], [-1.28, 10.2, 33.27], [-3.09, 11.37, 33.05], [1.84, 2.76, 44.14], [-4.31, 9.53, 44.37], [-4.31, 9.52, 42.02], [1.84, 2.76, 42.07], [1.83, 2.76, 39.82], [-4.32, 9.52, 39.82], [-4.31, 9.53, 37.55], [1.83, 2.76, 37.59], [1.8, 2.76, 35.33], [-4.33, 9.52, 35.31], [-4.31, 9.52, 33.23], [1.85, 2.74, 33.05], [-1.24, 2.15, 44.14], [0.61, 0.91, 44.37], [0.61, 0.91, 42.02], [-1.24, 2.14, 42.07], [-1.24, 2.14, 39.82], [0.6, 0.91, 39.82], [0.61, 0.91, 37.54], [-1.24, 2.14, 37.57], [-1.21, 2.15, 35.31], [0.61, 0.91, 35.31], [0.66, 0.83, 33.19], [-1.25, 2.12, 32.98], [3.68, 9.53, 44.14], [5.53, 8.3, 44.37], [5.53, 8.29, 42.02], [3.68, 9.52, 42.07], [3.68, 9.52, 39.82], [5.53, 8.29, 39.82], [5.53, 8.29, 37.53], [3.68, 9.52, 37.6], [3.69, 9.52, 35.36], [5.53, 8.3, 35.29], [5.51, 8.28, 33.21], [3.69, 9.52, 33.05], [1.22, 5.84, 44.14], [3.07, 4.61, 44.37], [3.07, 4.6, 42.02], [1.22, 5.83, 42.07], [1.22, 5.83, 39.82], [3.07, 4.6, 39.82], [3.07, 4.61, 37.54], [1.22, 5.84, 37.57], [1.19, 5.83, 35.31], [3.05, 4.6, 35.29], [3.09, 4.58, 33.21], [1.23, 5.86, 32.98], [-1.85, 5.22, 44.14], [-0.01, 3.99, 44.37], [-0.01, 3.99, 42.02], [-1.85, 5.22, 42.07], [-1.86, 5.22, 39.82], [-0.01, 3.99, 39.82], [-0.01, 3.99, 37.54], [-1.86, 5.22, 37.59], [-1.82, 5.22, 35.33], [-0.01, 3.99, 35.28], [-0.01, 3.99, 33.1], [-1.87, 5.24, 33.05]], "largest_force_eV_per_A": 0.071}, "notes_on_the_results": {"known_limit": "Against measurements of liquid metals on crystals with a gap, this method's works of separation did worse than predicting no change. They are those of ideal, clean faces, and can be many times the measured ones, above all on diamond, SiC and nitrides. ", "warnings": ["Zn₃P₂'s bare levels, and so the dipole, are those of its partly filled plane, and may be far from a real surface's. So may the line-up, where the crystals hardly bond.", "The Fermi level has reached r²SCAN's own valence band, whose carriers hold it back, so the barriers are less sure. The edges are read just behind the relaxed atoms."]}, "run_times": ["structure search with the learned potential PET-MAD and D3 (316 atoms): 550 s on 16 vCPUs (Intel Xeon).", "r²SCAN+rVV10 potentials and edges of a bulk crystal in our DFT code (40 atoms): 21 s on 16 vCPUs (AMD EPYC).", "HSE06 band edges of a bulk crystal in our DFT code (40 atoms): 12 s on 60 vCPUs (AMD EPYC).", "r²SCAN+rVV10 relaxation of a slab in our DFT code, 5 runs (156 to 316 atoms): 177 to 1,861 s each on 16 vCPUs (AMD EPYC).", "r²SCAN+rVV10 single point of a slab in our DFT code, 5 runs (156 to 316 atoms): 72 to 600 s each on 16 vCPUs (AMD EPYC, Intel Xeon)."]}